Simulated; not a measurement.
{"series": "Wet etching by HF₂⁻, with 3 further water molecules: Si(CH₃)₂R–OSiH₃", "what_changes": "the group R on the centre", "about": "These values are gathered from the members' own records, and the series may have further members that aren't given here. A pair of members is compared in the methods that have both. The methods disagree on it if two put it in opposite orders, each by more than any stated margin, and it's otherwise too close to tell if one is within that margin. Signs are counted likewise. A percentage is null where the mean size is within the margin. Agreement between methods doesn't show that they're right.", "quantities": [{"quantity": "the free-energy barrier at 25 °C, in kJ/mol, as the largest rise from the separate reactants, their complex or an intermediate", "methods_and_checks": ["Each cluster is a free molecule, whose name gives the bond that breaks after a dash, or as atoms 1 and 2 of its SMILES, and one step's rate isn't a film's etch rate. The functionals' values are def2-TZVPD single points by PySCF 2.15.1, in SMD water unless another continuum is named, on B3LYP-D4's structures, which a learned potential proposed, and with B3LYP-D4's vibrations. Any CCSD(T) is Psi4 1.11's DLPNO, with MP2's correction to the basis limit and ωB97M-V's solvation. The separate reactants are the cluster alone, and the etchant with its waters, each at 1 mol/L but for water, which is pure. Every method's barrier is along the path whose top is the lowest found by ωB97M-V, though it may start from a minimum beside that path, and every method's highest free energy is on that same path, which needn't be the lowest by the other methods. These calculations missed their check against measurements. ωB97M-V's barriers are 13 kJ/mol (17%) off on average for molecules in water, and order 49 of 53 clearly different pairs rightly, but its differences are about as far off as the measured ones are large. Against films' etch rates it's 27 kJ/mol (30%) off for Si, Ge and their compounds, and 44 (54%) too low for metals' oxides. It orders only 24 of 35 clear pairs of films rightly, and wrongly makes nitride faster than silica in dilute HF, and Ge slower than Si in H₂O₂."], "members": [{"member": "SiH(CH₃)₂–OSiH₃", "note": "Associative.", "ωB97M-V": 87.4, "PBE0-D3(BJ)": 91.4, "r²SCAN-D4": 87.7, "LC-ωPBE-D3(BJ)": 92.4, "CCSD(T)": 92.7, "ωB97M-V in C-PCM": 89.1}, {"member": "Si(CH₃)₃–OSiH₃", "note": "Associative.", "ωB97M-V": 91.5, "PBE0-D3(BJ)": 100.3, "r²SCAN-D4": 91.6, "LC-ωPBE-D3(BJ)": 101.0, "CCSD(T)": 100.2, "ωB97M-V in C-PCM": 97.1}, {"member": "Si(C₂H₅)(CH₃)₂–OSiH₃", "note": "Associative.", "ωB97M-V": 95.9, "PBE0-D3(BJ)": 103.3, "r²SCAN-D4": 95.6, "LC-ωPBE-D3(BJ)": 105.4, "ωB97M-V in C-PCM": 97.9}, {"member": "Si(C(CH₃)₃)(CH₃)₂–OSiH₃", "note": "Direct.", "ωB97M-V": 106.9, "PBE0-D3(BJ)": 117.6, "r²SCAN-D4": 107.9, "LC-ωPBE-D3(BJ)": 117.6, "ωB97M-V in C-PCM": 117.4}, {"member": "Si(CH=CH₂)(CH₃)₂–OSiH₃", "note": "Associative.", "ωB97M-V": 85.1, "PBE0-D3(BJ)": 90.5, "r²SCAN-D4": 80.8, "LC-ωPBE-D3(BJ)": 92.7, "ωB97M-V in C-PCM": 87.2}, {"member": "Si(CH₂CH₂CF₃)(CH₃)₂–OSiH₃", "note": "Associative.", "ωB97M-V": 94.2, "PBE0-D3(BJ)": 99.8, "r²SCAN-D4": 90.6, "LC-ωPBE-D3(BJ)": 102.8, "ωB97M-V in C-PCM": 94.3}, {"member": "Si(CH₂Cl)(CH₃)₂–OSiH₃", "note": "Associative.", "ωB97M-V": 85.1, "PBE0-D3(BJ)": 89.4, "r²SCAN-D4": 78.9, "LC-ωPBE-D3(BJ)": 92.7, "ωB97M-V in C-PCM": 85.3}], "agreement": {"margin": 4.0, "all methods": {"on_each_member's_sign": {"agree": 7, "disagree": 0}, "on_each_pair's_order": {"agree": 13, "disagree": 0, "too_close_to_tell": 8}}, "PBE0-D3(BJ) against ωB97M-V": {"on_each_member's_sign": {"agree": 7, "disagree": 0}, "on_each_pair's_order": {"agree": 15, "disagree": 0, "too_close_to_tell": 6}, "mean_difference": 6.6, "mean_absolute_difference_as_percent_of_the_mean_size": 7.2, "mean_absolute_difference_in_changes_between_members_as_percent_of_their_mean_size": 33.2}, "r²SCAN-D4 against ωB97M-V": {"on_each_member's_sign": {"agree": 7, "disagree": 0}, "on_each_pair's_order": {"agree": 13, "disagree": 0, "too_close_to_tell": 8}, "mean_difference": -1.86, "mean_absolute_difference_as_percent_of_the_mean_size": 2.4, "mean_absolute_difference_in_changes_between_members_as_percent_of_their_mean_size": 36.8}, "LC-ωPBE-D3(BJ) against ωB97M-V": {"on_each_member's_sign": {"agree": 7, "disagree": 0}, "on_each_pair's_order": {"agree": 16, "disagree": 0, "too_close_to_tell": 5}, "mean_difference": 8.36, "mean_absolute_difference_as_percent_of_the_mean_size": 9.1, "mean_absolute_difference_in_changes_between_members_as_percent_of_their_mean_size": 24.3}, "ωB97M-V in C-PCM against ωB97M-V": {"on_each_member's_sign": {"agree": 7, "disagree": 0}, "on_each_pair's_order": {"agree": 15, "disagree": 0, "too_close_to_tell": 6}, "mean_difference": 3.17, "mean_absolute_difference_as_percent_of_the_mean_size": 3.4, "mean_absolute_difference_in_changes_between_members_as_percent_of_their_mean_size": 45.2}, "CCSD(T) against ωB97M-V": {"on_each_member's_sign": {"agree": 2, "disagree": 0}, "on_each_pair's_order": {"agree": 1, "disagree": 0}, "mean_difference": 7.0, "mean_absolute_difference_as_percent_of_the_mean_size": 7.8, "mean_absolute_difference_in_changes_between_members_as_percent_of_their_mean_size": 82.9}}}, {"quantity": "the path's highest free energy above the separate reactants at 25 °C, in kJ/mol", "methods_and_checks": ["Each cluster is a free molecule, whose name gives the bond that breaks after a dash, or as atoms 1 and 2 of its SMILES, and one step's rate isn't a film's etch rate. The functionals' values are def2-TZVPD single points by PySCF 2.15.1, in SMD water unless another continuum is named, on B3LYP-D4's structures, which a learned potential proposed, and with B3LYP-D4's vibrations. Any CCSD(T) is Psi4 1.11's DLPNO, with MP2's correction to the basis limit and ωB97M-V's solvation. The separate reactants are the cluster alone, and the etchant with its waters, each at 1 mol/L but for water, which is pure. Every method's barrier is along the path whose top is the lowest found by ωB97M-V, though it may start from a minimum beside that path, and every method's highest free energy is on that same path, which needn't be the lowest by the other methods. These calculations missed their check against measurements. ωB97M-V's barriers are 13 kJ/mol (17%) off on average for molecules in water, and order 49 of 53 clearly different pairs rightly, but its differences are about as far off as the measured ones are large. Against films' etch rates it's 27 kJ/mol (30%) off for Si, Ge and their compounds, and 44 (54%) too low for metals' oxides. It orders only 24 of 35 clear pairs of films rightly, and wrongly makes nitride faster than silica in dilute HF, and Ge slower than Si in H₂O₂."], "members": [{"member": "SiH(CH₃)₂–OSiH₃", "ωB97M-V": 87.4, "PBE0-D3(BJ)": 91.4, "r²SCAN-D4": 87.7, "LC-ωPBE-D3(BJ)": 92.4, "CCSD(T)": 92.7, "ωB97M-V in C-PCM": 89.1}, {"member": "Si(CH₃)₃–OSiH₃", "ωB97M-V": 91.5, "PBE0-D3(BJ)": 100.3, "r²SCAN-D4": 91.6, "LC-ωPBE-D3(BJ)": 101.0, "CCSD(T)": 100.2, "ωB97M-V in C-PCM": 97.1}, {"member": "Si(C₂H₅)(CH₃)₂–OSiH₃", "ωB97M-V": 95.9, "PBE0-D3(BJ)": 103.3, "r²SCAN-D4": 95.6, "LC-ωPBE-D3(BJ)": 105.4, "ωB97M-V in C-PCM": 97.9}, {"member": "Si(C(CH₃)₃)(CH₃)₂–OSiH₃", "ωB97M-V": 106.9, "PBE0-D3(BJ)": 117.6, "r²SCAN-D4": 107.9, "LC-ωPBE-D3(BJ)": 117.6, "ωB97M-V in C-PCM": 117.4}, {"member": "Si(CH=CH₂)(CH₃)₂–OSiH₃", "ωB97M-V": 85.1, "PBE0-D3(BJ)": 90.5, "r²SCAN-D4": 80.8, "LC-ωPBE-D3(BJ)": 92.7, "ωB97M-V in C-PCM": 87.2}, {"member": "Si(CH₂CH₂CF₃)(CH₃)₂–OSiH₃", "ωB97M-V": 94.2, "PBE0-D3(BJ)": 99.8, "r²SCAN-D4": 90.6, "LC-ωPBE-D3(BJ)": 102.8, "ωB97M-V in C-PCM": 94.3}, {"member": "Si(CH₂Cl)(CH₃)₂–OSiH₃", "ωB97M-V": 85.1, "PBE0-D3(BJ)": 89.4, "r²SCAN-D4": 78.9, "LC-ωPBE-D3(BJ)": 92.7, "ωB97M-V in C-PCM": 85.3}], "agreement": {"margin": 4.0, "all methods": {"on_each_member's_sign": {"agree": 7, "disagree": 0}, "on_each_pair's_order": {"agree": 13, "disagree": 0, "too_close_to_tell": 8}}, "PBE0-D3(BJ) against ωB97M-V": {"on_each_member's_sign": {"agree": 7, "disagree": 0}, "on_each_pair's_order": {"agree": 15, "disagree": 0, "too_close_to_tell": 6}, "mean_difference": 6.6, "mean_absolute_difference_as_percent_of_the_mean_size": 7.2, "mean_absolute_difference_in_changes_between_members_as_percent_of_their_mean_size": 33.2}, "r²SCAN-D4 against ωB97M-V": {"on_each_member's_sign": {"agree": 7, "disagree": 0}, "on_each_pair's_order": {"agree": 13, "disagree": 0, "too_close_to_tell": 8}, "mean_difference": -1.86, "mean_absolute_difference_as_percent_of_the_mean_size": 2.4, "mean_absolute_difference_in_changes_between_members_as_percent_of_their_mean_size": 36.8}, "LC-ωPBE-D3(BJ) against ωB97M-V": {"on_each_member's_sign": {"agree": 7, "disagree": 0}, "on_each_pair's_order": {"agree": 16, "disagree": 0, "too_close_to_tell": 5}, "mean_difference": 8.36, "mean_absolute_difference_as_percent_of_the_mean_size": 9.1, "mean_absolute_difference_in_changes_between_members_as_percent_of_their_mean_size": 24.3}, "ωB97M-V in C-PCM against ωB97M-V": {"on_each_member's_sign": {"agree": 7, "disagree": 0}, "on_each_pair's_order": {"agree": 15, "disagree": 0, "too_close_to_tell": 6}, "mean_difference": 3.17, "mean_absolute_difference_as_percent_of_the_mean_size": 3.4, "mean_absolute_difference_in_changes_between_members_as_percent_of_their_mean_size": 45.2}, "CCSD(T) against ωB97M-V": {"on_each_member's_sign": {"agree": 2, "disagree": 0}, "on_each_pair's_order": {"agree": 1, "disagree": 0}, "mean_difference": 7.0, "mean_absolute_difference_as_percent_of_the_mean_size": 7.8, "mean_absolute_difference_in_changes_between_members_as_percent_of_their_mean_size": 82.9}}}]}